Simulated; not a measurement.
{"series": "The ideal strength of hcp Ru in tension along [0 0 0 1], with a guest on 1 of 16 Ru sites", "what_changes": "the guest", "about": "These values are gathered from the members' own records, and the series may have further members that aren't given here. A pair of members is compared in the methods that have both. The methods disagree on it if two put it in opposite orders, each by more than any stated margin, and it's otherwise too close to tell if one is within that margin. Signs are counted likewise. A percentage is null where the mean size is within the margin. Agreement between methods doesn't show that they're right.", "quantities": [{"quantity": "the peak stress, in GPa", "methods_and_checks": ["The ideal strength is the first peak of the true stress against the engineering strain, along a path that keeps the cell's periodicity and the symmetry that the load leaves. It is an upper bound for a crystal with no defects, and real ones usually fail far below it. But where a guest's first peak comes at under 65% of the strain of the pure host's, its path is followed on, and a clearly higher peak is given in its place, unless the cell keeps a strain of over 5% along the load, or a change in energy of over 0.2 eV, once it's unloaded from there. Each functional followed its own path in VASP 6.6.1 (a patched build). Earlier instabilities were tested only in the pure host. Values of this sort haven't been checked against measurements."], "members": [{"member": "Li", "note": "Whether a distortion that the path forbids sets in earlier wasn't tested. In r²SCAN, in the pure host, the path becomes unstable at about 7.2% strain and 34.7 GPa, which is 65% of its highest stress of 53.2 in its own cell, by a soft phonon at q = (0, 0.333, 0). So the guest's cell may not reach its peak either. At the highest stress, r²SCAN has a state with moments of up to 0.62 μB that is 5.4 meV an atom lower. On the same structure its stress is about 30.0 GPa, against 31.1 without spin.", "r2SCAN": 31.1, "PBEsol": 33.8, "RPBE": 28.0}, {"member": "Be", "note": "Whether a distortion that the path forbids sets in earlier wasn't tested. In r²SCAN, in the pure host, the path becomes unstable at about 7.2% strain and 34.7 GPa, which is 65% of its highest stress of 53.2 in its own cell, by a soft phonon at q = (0, 0.333, 0). So the guest's cell may not reach its peak either. At the highest stress, r²SCAN has a state with moments of up to 0.44 μB that is 8.2 meV an atom lower. On the same structure its stress is about 32.8 GPa, against 33.5 without spin.", "r2SCAN": 33.5, "PBEsol": 35.9, "RPBE": 30.1}, {"member": "Mg", "note": "Whether a distortion that the path forbids sets in earlier wasn't tested. In r²SCAN, in the pure host, the path becomes unstable at about 7.2% strain and 34.7 GPa, which is 65% of its highest stress of 53.2 in its own cell, by a soft phonon at q = (0, 0.333, 0). So the guest's cell may not reach its peak either. At the highest stress, r²SCAN has a state with moments of up to 0.55 μB that is 6.7 meV an atom lower. On the same structure its stress is about 30.1 GPa, against 30.9 without spin.", "r2SCAN": 30.9, "PBEsol": 33.5, "RPBE": 27.7}, {"member": "Al", "note": "Whether a distortion that the path forbids sets in earlier wasn't tested. In r²SCAN, in the pure host, the path becomes unstable at about 7.2% strain and 34.7 GPa, which is 65% of its highest stress of 53.2 in its own cell, by a soft phonon at q = (0, 0.333, 0). So the guest's cell may not reach its peak either. At the highest stress, r²SCAN has a state with moments of up to 0.46 μB that is 9.1 meV an atom lower. On the same structure its stress is about 32.7 GPa, against 33.9 without spin.", "r2SCAN": 33.9, "PBEsol": 36.0, "RPBE": 30.1}, {"member": "Si", "note": "Whether a distortion that the path forbids sets in earlier wasn't tested. In r²SCAN, in the pure host, the path becomes unstable at about 7.2% strain and 34.7 GPa, which is 65% of its highest stress of 53.2 in its own cell, by a soft phonon at q = (0, 0.333, 0). So the guest's cell may not reach its peak either. At the highest stress, r²SCAN has a state with moments of up to 0.34 μB that is 5.1 meV an atom lower. On the same structure its stress is about 34.5 GPa, against 36.6 without spin.", "r2SCAN": 36.6, "PBEsol": 38.3, "RPBE": 32.4}, {"member": "P", "note": "Whether a distortion that the path forbids sets in earlier wasn't tested. In r²SCAN, in the pure host, the path becomes unstable at about 7.2% strain and 34.7 GPa, which is 65% of its highest stress of 53.2 in its own cell, by a soft phonon at q = (0, 0.333, 0). So the guest's cell may not reach its peak either. At the highest stress, r²SCAN has a state with moments of up to 0.33 μB that is 1.0 meV an atom lower. On the same structure its stress is about 30.4 GPa, against 30.9 without spin. The guest's cell distorts with no load, and only one of that distortion's orientations to the load was followed. The pure host kept the undistorted site's symmetry, so part of the change may be from a soft phonon that only the guest's cell could take up.", "r2SCAN": 30.9, "PBEsol": 33.6, "RPBE": 27.7}, {"member": "S", "note": "Whether a distortion that the path forbids sets in earlier wasn't tested. In r²SCAN, in the pure host, the path becomes unstable at about 7.2% strain and 34.7 GPa, which is 65% of its highest stress of 53.2 in its own cell, by a soft phonon at q = (0, 0.333, 0). So the guest's cell may not reach its peak either. The guest's cell distorts with no load, and only one of that distortion's orientations to the load was followed. The pure host kept the undistorted site's symmetry, so part of the change may be from a soft phonon that only the guest's cell could take up.", "r2SCAN": 29.3, "PBEsol": 31.2, "RPBE": 26.5}, {"member": "Ca", "note": "Whether a distortion that the path forbids sets in earlier wasn't tested. In r²SCAN, in the pure host, the path becomes unstable at about 7.2% strain and 34.7 GPa, which is 65% of its highest stress of 53.2 in its own cell, by a soft phonon at q = (0, 0.333, 0). So the guest's cell may not reach its peak either. At the highest stress, r²SCAN has a state with moments of up to 0.5 μB that is 7.1 meV an atom lower. On the same structure its stress is about 27.3 GPa, against 28.1 without spin.", "r2SCAN": 28.1, "PBEsol": 30.6, "RPBE": 25.1}, {"member": "Sc", "note": "Whether a distortion that the path forbids sets in earlier wasn't tested. In r²SCAN, in the pure host, the path becomes unstable at about 7.2% strain and 34.7 GPa, which is 65% of its highest stress of 53.2 in its own cell, by a soft phonon at q = (0, 0.333, 0). So the guest's cell may not reach its peak either. At the highest stress, r²SCAN has a state with moments of up to 0.49 μB that is 7.7 meV an atom lower. On the same structure its stress is about 30.3 GPa, against 31.1 without spin.", "r2SCAN": 31.1, "PBEsol": 33.9, "RPBE": 28.0}, {"member": "Ti", "note": "Whether a distortion that the path forbids sets in earlier wasn't tested. In r²SCAN, in the pure host, the path becomes unstable at about 7.2% strain and 34.7 GPa, which is 65% of its highest stress of 53.2 in its own cell, by a soft phonon at q = (0, 0.333, 0). So the guest's cell may not reach its peak either. At the highest stress, r²SCAN has a state with moments of up to 0.44 μB that is 4.7 meV an atom lower. On the same structure its stress is about 34.0 GPa, against 36.7 without spin.", "r2SCAN": 36.7, "PBEsol": 39.1, "RPBE": 32.7}, {"member": "V", "note": "Whether a distortion that the path forbids sets in earlier wasn't tested. In r²SCAN, in the pure host, the path becomes unstable at about 7.2% strain and 34.7 GPa, which is 65% of its highest stress of 53.2 in its own cell, by a soft phonon at q = (0, 0.333, 0). So the guest's cell may not reach its peak either.", "r2SCAN": 42.0, "PBEsol": 44.3, "RPBE": 37.4}, {"member": "Cr", "note": "Whether a distortion that the path forbids sets in earlier wasn't tested. In r²SCAN, in the pure host, the path becomes unstable at about 7.2% strain and 34.7 GPa, which is 65% of its highest stress of 53.2 in its own cell, by a soft phonon at q = (0, 0.333, 0). So the guest's cell may not reach its peak either.", "r2SCAN": 37.0, "PBEsol": 44.9, "RPBE": 35.4}, {"member": "Mn", "note": "Whether a distortion that the path forbids sets in earlier wasn't tested. In r²SCAN, in the pure host, the path becomes unstable at about 7.2% strain and 34.7 GPa, which is 65% of its highest stress of 53.2 in its own cell, by a soft phonon at q = (0, 0.333, 0). So the guest's cell may not reach its peak either.", "r2SCAN": 35.0, "PBEsol": 41.3, "RPBE": 32.9}, {"member": "Co", "note": "Whether a distortion that the path forbids sets in earlier wasn't tested. In r²SCAN, in the pure host, the path becomes unstable at about 7.2% strain and 34.7 GPa, which is 65% of its highest stress of 53.2 in its own cell, by a soft phonon at q = (0, 0.333, 0). So the guest's cell may not reach its peak either. In PBEsol the cell's moment is under 0.5 μB with no load and under 0.5 at the highest stress, where r²SCAN starts with 0.7, so it may follow another magnetic state. In RPBE the cell's moment is under 0.5 μB with no load and 0.8 at the highest stress, where r²SCAN starts with 0.7, so it may follow another magnetic state.", "r2SCAN": 35.9, "PBEsol": 43.8, "RPBE": 35.3}, {"member": "Ni", "note": "Whether a distortion that the path forbids sets in earlier wasn't tested. In r²SCAN, in the pure host, the path becomes unstable at about 7.2% strain and 34.7 GPa, which is 65% of its highest stress of 53.2 in its own cell, by a soft phonon at q = (0, 0.333, 0). So the guest's cell may not reach its peak either. At the highest stress, r²SCAN has a state with moments of up to 0.25 μB that is 1.2 meV an atom lower. On the same structure its stress is about 36.3 GPa, against 37.3 without spin.", "r2SCAN": 37.3, "PBEsol": 39.8, "RPBE": 33.0}, {"member": "Cu", "note": "Whether a distortion that the path forbids sets in earlier wasn't tested. In r²SCAN, in the pure host, the path becomes unstable at about 7.2% strain and 34.7 GPa, which is 65% of its highest stress of 53.2 in its own cell, by a soft phonon at q = (0, 0.333, 0). So the guest's cell may not reach its peak either. At the highest stress, r²SCAN has a state with moments of up to 0.4 μB that is 5.5 meV an atom lower. On the same structure its stress is about 32.5 GPa, against 33.0 without spin.", "r2SCAN": 33.0, "PBEsol": 35.9, "RPBE": 29.5}, {"member": "Zn", "note": "Whether a distortion that the path forbids sets in earlier wasn't tested. In r²SCAN, in the pure host, the path becomes unstable at about 7.2% strain and 34.7 GPa, which is 65% of its highest stress of 53.2 in its own cell, by a soft phonon at q = (0, 0.333, 0). So the guest's cell may not reach its peak either. At the highest stress, r²SCAN has a state with moments of up to 0.4 μB that is 6.9 meV an atom lower. On the same structure its stress is about 31.1 GPa, against 31.4 without spin.", "r2SCAN": 31.4, "PBEsol": 34.2, "RPBE": 28.0}, {"member": "Ga", "note": "Whether a distortion that the path forbids sets in earlier wasn't tested. In r²SCAN, in the pure host, the path becomes unstable at about 7.2% strain and 34.7 GPa, which is 65% of its highest stress of 53.2 in its own cell, by a soft phonon at q = (0, 0.333, 0). So the guest's cell may not reach its peak either. At the highest stress, r²SCAN has a state with moments of up to 0.41 μB that is 8.5 meV an atom lower. On the same structure its stress is about 31.1 GPa, against 31.9 without spin.", "r2SCAN": 31.9, "PBEsol": 34.5, "RPBE": 28.5}, {"member": "Ge", "note": "Whether a distortion that the path forbids sets in earlier wasn't tested. In r²SCAN, in the pure host, the path becomes unstable at about 7.2% strain and 34.7 GPa, which is 65% of its highest stress of 53.2 in its own cell, by a soft phonon at q = (0, 0.333, 0). So the guest's cell may not reach its peak either. At the highest stress, r²SCAN has a state with moments of up to 0.51 μB that is 6.2 meV an atom lower. On the same structure its stress is about 31.6 GPa, against 33.5 without spin.", "r2SCAN": 33.5, "PBEsol": 35.8, "RPBE": 29.6}, {"member": "As", "note": "Whether a distortion that the path forbids sets in earlier wasn't tested. In r²SCAN, in the pure host, the path becomes unstable at about 7.2% strain and 34.7 GPa, which is 65% of its highest stress of 53.2 in its own cell, by a soft phonon at q = (0, 0.333, 0). So the guest's cell may not reach its peak either. At the highest stress, r²SCAN has a state with moments of up to 0.69 μB that is 7.3 meV an atom lower. On the same structure its stress is about 31.3 GPa, against 33.8 without spin.", "r2SCAN": 33.8, "PBEsol": 36.1, "RPBE": 29.9}, {"member": "Se", "note": "Whether a distortion that the path forbids sets in earlier wasn't tested. In r²SCAN, in the pure host, the path becomes unstable at about 7.2% strain and 34.7 GPa, which is 65% of its highest stress of 53.2 in its own cell, by a soft phonon at q = (0, 0.333, 0). So the guest's cell may not reach its peak either. At the highest stress, r²SCAN has a state with moments of up to 0.38 μB that is 2.8 meV an atom lower. On the same structure its stress is about 27.2 GPa, against 28.5 without spin. The guest's cell distorts with no load, and only one of that distortion's orientations to the load was followed. The pure host kept the undistorted site's symmetry, so part of the change may be from a soft phonon that only the guest's cell could take up.", "r2SCAN": 28.5, "PBEsol": 31.6, "RPBE": 25.9}, {"member": "Y", "note": "Whether a distortion that the path forbids sets in earlier wasn't tested. In r²SCAN, in the pure host, the path becomes unstable at about 7.2% strain and 34.7 GPa, which is 65% of its highest stress of 53.2 in its own cell, by a soft phonon at q = (0, 0.333, 0). So the guest's cell may not reach its peak either. At the highest stress, r²SCAN has a state with moments of up to 0.44 μB that is 7.4 meV an atom lower. On the same structure its stress is about 27.8 GPa, against 28.4 without spin.", "r2SCAN": 28.4, "PBEsol": 31.2, "RPBE": 25.6}, {"member": "Zr", "note": "Whether a distortion that the path forbids sets in earlier wasn't tested. In r²SCAN, in the pure host, the path becomes unstable at about 7.2% strain and 34.7 GPa, which is 65% of its highest stress of 53.2 in its own cell, by a soft phonon at q = (0, 0.333, 0). So the guest's cell may not reach its peak either. At the highest stress, r²SCAN has a state with moments of up to 0.4 μB that is 4.5 meV an atom lower. On the same structure its stress is about 30.4 GPa, against 33.0 without spin.", "r2SCAN": 33.0, "PBEsol": 35.7, "RPBE": 29.6}, {"member": "Nb", "note": "Whether a distortion that the path forbids sets in earlier wasn't tested. In r²SCAN, in the pure host, the path becomes unstable at about 7.2% strain and 34.7 GPa, which is 65% of its highest stress of 53.2 in its own cell, by a soft phonon at q = (0, 0.333, 0). So the guest's cell may not reach its peak either.", "r2SCAN": 39.4, "PBEsol": 41.4, "RPBE": 35.0}, {"member": "Mo", "note": "Whether a distortion that the path forbids sets in earlier wasn't tested. In r²SCAN, in the pure host, the path becomes unstable at about 7.2% strain and 34.7 GPa, which is 65% of its highest stress of 53.2 in its own cell, by a soft phonon at q = (0, 0.333, 0). So the guest's cell may not reach its peak either.", "r2SCAN": 44.3, "PBEsol": 45.9, "RPBE": 39.2}, {"member": "Rh", "note": "Whether a distortion that the path forbids sets in earlier wasn't tested. In r²SCAN, in the pure host, the path becomes unstable at about 7.2% strain and 34.7 GPa, which is 65% of its highest stress of 53.2 in its own cell, by a soft phonon at q = (0, 0.333, 0). So the guest's cell may not reach its peak either.", "r2SCAN": 40.7, "PBEsol": 43.6, "RPBE": 36.1}, {"member": "Pd", "note": "Whether a distortion that the path forbids sets in earlier wasn't tested. In r²SCAN, in the pure host, the path becomes unstable at about 7.2% strain and 34.7 GPa, which is 65% of its highest stress of 53.2 in its own cell, by a soft phonon at q = (0, 0.333, 0). So the guest's cell may not reach its peak either. At the highest stress, r²SCAN has a state with moments of up to 0.36 μB that is 2.4 meV an atom lower. On the same structure its stress is about 34.5 GPa, against 35.7 without spin.", "r2SCAN": 35.7, "PBEsol": 38.8, "RPBE": 32.0}, {"member": "Ag", "note": "Whether a distortion that the path forbids sets in earlier wasn't tested. In r²SCAN, in the pure host, the path becomes unstable at about 7.2% strain and 34.7 GPa, which is 65% of its highest stress of 53.2 in its own cell, by a soft phonon at q = (0, 0.333, 0). So the guest's cell may not reach its peak either. At the highest stress, r²SCAN has a state with moments of up to 0.38 μB that is 2.5 meV an atom lower. On the same structure its stress is about 31.4 GPa, against 31.6 without spin.", "r2SCAN": 31.6, "PBEsol": 34.7, "RPBE": 28.3}, {"member": "Cd", "note": "Whether a distortion that the path forbids sets in earlier wasn't tested. In r²SCAN, in the pure host, the path becomes unstable at about 7.2% strain and 34.7 GPa, which is 65% of its highest stress of 53.2 in its own cell, by a soft phonon at q = (0, 0.333, 0). So the guest's cell may not reach its peak either. At the highest stress, r²SCAN has a state with moments of up to 0.58 μB that is 4.8 meV an atom lower. On the same structure its stress is about 29.4 GPa, against 30.0 without spin.", "r2SCAN": 30.0, "PBEsol": 32.9, "RPBE": 26.8}, {"member": "In", "note": "Whether a distortion that the path forbids sets in earlier wasn't tested. In r²SCAN, in the pure host, the path becomes unstable at about 7.2% strain and 34.7 GPa, which is 65% of its highest stress of 53.2 in its own cell, by a soft phonon at q = (0, 0.333, 0). So the guest's cell may not reach its peak either. At the highest stress, r²SCAN has a state with moments of up to 0.41 μB that is 7.2 meV an atom lower. On the same structure its stress is about 29.7 GPa, against 29.9 without spin.", "r2SCAN": 29.9, "PBEsol": 32.7, "RPBE": 26.8}, {"member": "Sn", "note": "Whether a distortion that the path forbids sets in earlier wasn't tested. In r²SCAN, in the pure host, the path becomes unstable at about 7.2% strain and 34.7 GPa, which is 65% of its highest stress of 53.2 in its own cell, by a soft phonon at q = (0, 0.333, 0). So the guest's cell may not reach its peak either. At the highest stress, r²SCAN has a state with moments of up to 0.36 μB that is 7.0 meV an atom lower. On the same structure its stress is about 30.3 GPa, against 31.4 without spin.", "r2SCAN": 31.4, "PBEsol": 33.9, "RPBE": 27.9}, {"member": "Sb", "note": "Whether a distortion that the path forbids sets in earlier wasn't tested. In r²SCAN, in the pure host, the path becomes unstable at about 7.2% strain and 34.7 GPa, which is 65% of its highest stress of 53.2 in its own cell, by a soft phonon at q = (0, 0.333, 0). So the guest's cell may not reach its peak either. At the highest stress, r²SCAN has a state with moments of up to 0.61 μB that is 5.0 meV an atom lower. On the same structure its stress is about 31.2 GPa, against 33.4 without spin.", "r2SCAN": 33.4, "PBEsol": 35.8, "RPBE": 29.6}, {"member": "Te", "note": "Whether a distortion that the path forbids sets in earlier wasn't tested. In r²SCAN, in the pure host, the path becomes unstable at about 7.2% strain and 34.7 GPa, which is 65% of its highest stress of 53.2 in its own cell, by a soft phonon at q = (0, 0.333, 0). So the guest's cell may not reach its peak either. At the highest stress, r²SCAN has a state with moments of up to 0.59 μB that is 4.7 meV an atom lower. On the same structure its stress is about 32.1 GPa, against 33.4 without spin.", "r2SCAN": 33.4, "PBEsol": 35.8, "RPBE": 29.6}, {"member": "Hf", "note": "Whether a distortion that the path forbids sets in earlier wasn't tested. In r²SCAN, in the pure host, the path becomes unstable at about 7.2% strain and 34.7 GPa, which is 65% of its highest stress of 53.2 in its own cell, by a soft phonon at q = (0, 0.333, 0). So the guest's cell may not reach its peak either. At the highest stress, r²SCAN has a state with moments of up to 0.46 μB that is 7.6 meV an atom lower. On the same structure its stress is about 31.6 GPa, against 34.1 without spin.", "r2SCAN": 34.1, "PBEsol": 36.7, "RPBE": 30.5}, {"member": "Ta", "note": "Whether a distortion that the path forbids sets in earlier wasn't tested. In r²SCAN, in the pure host, the path becomes unstable at about 7.2% strain and 34.7 GPa, which is 65% of its highest stress of 53.2 in its own cell, by a soft phonon at q = (0, 0.333, 0). So the guest's cell may not reach its peak either. At the highest stress, r²SCAN has a state with moments of up to 0.21 μB that is 0.3 meV an atom lower. On the same structure its stress is about 39.6 GPa, against 40.5 without spin.", "r2SCAN": 40.5, "PBEsol": 42.2, "RPBE": 35.8}, {"member": "W", "note": "Whether a distortion that the path forbids sets in earlier wasn't tested. In r²SCAN, in the pure host, the path becomes unstable at about 7.2% strain and 34.7 GPa, which is 65% of its highest stress of 53.2 in its own cell, by a soft phonon at q = (0, 0.333, 0). So the guest's cell may not reach its peak either.", "r2SCAN": 46.3, "PBEsol": 47.4, "RPBE": 40.9}, {"member": "Re", "note": "Whether a distortion that the path forbids sets in earlier wasn't tested. In r²SCAN, in the pure host, the path becomes unstable at about 7.2% strain and 34.7 GPa, which is 65% of its highest stress of 53.2 in its own cell, by a soft phonon at q = (0, 0.333, 0). So the guest's cell may not reach its peak either.", "r2SCAN": 45.2, "PBEsol": 48.3, "RPBE": 39.8}, {"member": "Os", "note": "Whether a distortion that the path forbids sets in earlier wasn't tested. In r²SCAN, in the pure host, the path becomes unstable at about 7.2% strain and 34.7 GPa, which is 65% of its highest stress of 53.2 in its own cell, by a soft phonon at q = (0, 0.333, 0). So the guest's cell may not reach its peak either.", "r2SCAN": 44.7, "PBEsol": 47.0, "RPBE": 39.3}, {"member": "Ir", "note": "Whether a distortion that the path forbids sets in earlier wasn't tested. In r²SCAN, in the pure host, the path becomes unstable at about 7.2% strain and 34.7 GPa, which is 65% of its highest stress of 53.2 in its own cell, by a soft phonon at q = (0, 0.333, 0). So the guest's cell may not reach its peak either.", "r2SCAN": 44.2, "PBEsol": 46.6, "RPBE": 39.1}, {"member": "Pt", "note": "Whether a distortion that the path forbids sets in earlier wasn't tested. In r²SCAN, in the pure host, the path becomes unstable at about 7.2% strain and 34.7 GPa, which is 65% of its highest stress of 53.2 in its own cell, by a soft phonon at q = (0, 0.333, 0). So the guest's cell may not reach its peak either.", "r2SCAN": 38.6, "PBEsol": 41.1, "RPBE": 34.4}, {"member": "Pb", "note": "Whether a distortion that the path forbids sets in earlier wasn't tested. In r²SCAN, in the pure host, the path becomes unstable at about 7.2% strain and 34.7 GPa, which is 65% of its highest stress of 53.2 in its own cell, by a soft phonon at q = (0, 0.333, 0). So the guest's cell may not reach its peak either. At the highest stress, r²SCAN has a state with moments of up to 0.66 μB that is 8.7 meV an atom lower. On the same structure its stress is about 28.1 GPa, against 28.3 without spin.", "r2SCAN": 28.3, "PBEsol": 31.4, "RPBE": 25.4}], "agreement": {"margin": 0.2, "all methods": {"on_each_member's_sign": {"agree": 41, "disagree": 0}, "on_each_pair's_order": {"agree": 744, "disagree": 19, "too_close_to_tell": 57}}, "PBEsol against r2SCAN": {"on_each_member's_sign": {"agree": 41, "disagree": 0}, "on_each_pair's_order": {"agree": 751, "disagree": 19, "too_close_to_tell": 50}, "mean_difference": 2.85, "mean_absolute_difference_as_percent_of_the_mean_size": 8.1, "mean_absolute_difference_in_changes_between_members_as_percent_of_their_mean_size": 19.3}, "RPBE against r2SCAN": {"on_each_member's_sign": {"agree": 41, "disagree": 0}, "on_each_pair's_order": {"agree": 763, "disagree": 10, "too_close_to_tell": 47}, "mean_difference": -3.64, "mean_absolute_difference_as_percent_of_the_mean_size": 10.4, "mean_absolute_difference_in_changes_between_members_as_percent_of_their_mean_size": 19.0}}}, {"quantity": "the peak stress's change from the pure host's, in per cent", "methods_and_checks": ["The ideal strength is the first peak of the true stress against the engineering strain, along a path that keeps the cell's periodicity and the symmetry that the load leaves. It is an upper bound for a crystal with no defects, and real ones usually fail far below it. But where a guest's first peak comes at under 65% of the strain of the pure host's, its path is followed on, and a clearly higher peak is given in its place, unless the cell keeps a strain of over 5% along the load, or a change in energy of over 0.2 eV, once it's unloaded from there. Each functional followed its own path in VASP 6.6.1 (a patched build). Earlier instabilities were tested only in the pure host. Values of this sort haven't been checked against measurements."], "members": [{"member": "Li", "note": "Whether a distortion that the path forbids sets in earlier wasn't tested. In r²SCAN, in the pure host, the path becomes unstable at about 7.2% strain and 34.7 GPa, which is 65% of its highest stress of 53.2 in its own cell, by a soft phonon at q = (0, 0.333, 0). So the guest's cell may not reach its peak either. At the highest stress, r²SCAN has a state with moments of up to 0.62 μB that is 5.4 meV an atom lower. On the same structure its stress is about 30.0 GPa, against 31.1 without spin.", "r2SCAN": -31.6, "PBEsol": -29.0, "RPBE": -29.6}, {"member": "Be", "note": "Whether a distortion that the path forbids sets in earlier wasn't tested. In r²SCAN, in the pure host, the path becomes unstable at about 7.2% strain and 34.7 GPa, which is 65% of its highest stress of 53.2 in its own cell, by a soft phonon at q = (0, 0.333, 0). So the guest's cell may not reach its peak either. At the highest stress, r²SCAN has a state with moments of up to 0.44 μB that is 8.2 meV an atom lower. On the same structure its stress is about 32.8 GPa, against 33.5 without spin.", "r2SCAN": -26.2, "PBEsol": -24.8, "RPBE": -24.3}, {"member": "Mg", "note": "Whether a distortion that the path forbids sets in earlier wasn't tested. In r²SCAN, in the pure host, the path becomes unstable at about 7.2% strain and 34.7 GPa, which is 65% of its highest stress of 53.2 in its own cell, by a soft phonon at q = (0, 0.333, 0). So the guest's cell may not reach its peak either. At the highest stress, r²SCAN has a state with moments of up to 0.55 μB that is 6.7 meV an atom lower. On the same structure its stress is about 30.1 GPa, against 30.9 without spin.", "r2SCAN": -32.0, "PBEsol": -29.7, "RPBE": -30.3}, {"member": "Al", "note": "Whether a distortion that the path forbids sets in earlier wasn't tested. In r²SCAN, in the pure host, the path becomes unstable at about 7.2% strain and 34.7 GPa, which is 65% of its highest stress of 53.2 in its own cell, by a soft phonon at q = (0, 0.333, 0). So the guest's cell may not reach its peak either. At the highest stress, r²SCAN has a state with moments of up to 0.46 μB that is 9.1 meV an atom lower. On the same structure its stress is about 32.7 GPa, against 33.9 without spin.", "r2SCAN": -25.4, "PBEsol": -24.4, "RPBE": -24.4}, {"member": "Si", "note": "Whether a distortion that the path forbids sets in earlier wasn't tested. In r²SCAN, in the pure host, the path becomes unstable at about 7.2% strain and 34.7 GPa, which is 65% of its highest stress of 53.2 in its own cell, by a soft phonon at q = (0, 0.333, 0). So the guest's cell may not reach its peak either. At the highest stress, r²SCAN has a state with moments of up to 0.34 μB that is 5.1 meV an atom lower. On the same structure its stress is about 34.5 GPa, against 36.6 without spin.", "r2SCAN": -19.6, "PBEsol": -19.7, "RPBE": -18.6}, {"member": "P", "note": "Whether a distortion that the path forbids sets in earlier wasn't tested. In r²SCAN, in the pure host, the path becomes unstable at about 7.2% strain and 34.7 GPa, which is 65% of its highest stress of 53.2 in its own cell, by a soft phonon at q = (0, 0.333, 0). So the guest's cell may not reach its peak either. At the highest stress, r²SCAN has a state with moments of up to 0.33 μB that is 1.0 meV an atom lower. On the same structure its stress is about 30.4 GPa, against 30.9 without spin. The guest's cell distorts with no load, and only one of that distortion's orientations to the load was followed. The pure host kept the undistorted site's symmetry, so part of the change may be from a soft phonon that only the guest's cell could take up.", "r2SCAN": -32.0, "PBEsol": -29.6, "RPBE": -30.4}, {"member": "S", "note": "Whether a distortion that the path forbids sets in earlier wasn't tested. In r²SCAN, in the pure host, the path becomes unstable at about 7.2% strain and 34.7 GPa, which is 65% of its highest stress of 53.2 in its own cell, by a soft phonon at q = (0, 0.333, 0). So the guest's cell may not reach its peak either. The guest's cell distorts with no load, and only one of that distortion's orientations to the load was followed. The pure host kept the undistorted site's symmetry, so part of the change may be from a soft phonon that only the guest's cell could take up.", "r2SCAN": -35.6, "PBEsol": -34.5, "RPBE": -33.4}, {"member": "Ca", "note": "Whether a distortion that the path forbids sets in earlier wasn't tested. In r²SCAN, in the pure host, the path becomes unstable at about 7.2% strain and 34.7 GPa, which is 65% of its highest stress of 53.2 in its own cell, by a soft phonon at q = (0, 0.333, 0). So the guest's cell may not reach its peak either. At the highest stress, r²SCAN has a state with moments of up to 0.5 μB that is 7.1 meV an atom lower. On the same structure its stress is about 27.3 GPa, against 28.1 without spin.", "r2SCAN": -38.2, "PBEsol": -35.7, "RPBE": -37.1}, {"member": "Sc", "note": "Whether a distortion that the path forbids sets in earlier wasn't tested. In r²SCAN, in the pure host, the path becomes unstable at about 7.2% strain and 34.7 GPa, which is 65% of its highest stress of 53.2 in its own cell, by a soft phonon at q = (0, 0.333, 0). So the guest's cell may not reach its peak either. At the highest stress, r²SCAN has a state with moments of up to 0.49 μB that is 7.7 meV an atom lower. On the same structure its stress is about 30.3 GPa, against 31.1 without spin.", "r2SCAN": -31.7, "PBEsol": -28.8, "RPBE": -29.8}, {"member": "Ti", "note": "Whether a distortion that the path forbids sets in earlier wasn't tested. In r²SCAN, in the pure host, the path becomes unstable at about 7.2% strain and 34.7 GPa, which is 65% of its highest stress of 53.2 in its own cell, by a soft phonon at q = (0, 0.333, 0). So the guest's cell may not reach its peak either. At the highest stress, r²SCAN has a state with moments of up to 0.44 μB that is 4.7 meV an atom lower. On the same structure its stress is about 34.0 GPa, against 36.7 without spin.", "r2SCAN": -19.4, "PBEsol": -17.9, "RPBE": -18.0}, {"member": "V", "note": "Whether a distortion that the path forbids sets in earlier wasn't tested. In r²SCAN, in the pure host, the path becomes unstable at about 7.2% strain and 34.7 GPa, which is 65% of its highest stress of 53.2 in its own cell, by a soft phonon at q = (0, 0.333, 0). So the guest's cell may not reach its peak either.", "PBEsol": -7.0, "RPBE": -6.0}, {"member": "Cr", "note": "Whether a distortion that the path forbids sets in earlier wasn't tested. In r²SCAN, in the pure host, the path becomes unstable at about 7.2% strain and 34.7 GPa, which is 65% of its highest stress of 53.2 in its own cell, by a soft phonon at q = (0, 0.333, 0). So the guest's cell may not reach its peak either.", "r2SCAN": -18.6, "RPBE": -11.2}, {"member": "Mn", "note": "Whether a distortion that the path forbids sets in earlier wasn't tested. In r²SCAN, in the pure host, the path becomes unstable at about 7.2% strain and 34.7 GPa, which is 65% of its highest stress of 53.2 in its own cell, by a soft phonon at q = (0, 0.333, 0). So the guest's cell may not reach its peak either.", "r2SCAN": -23.1, "PBEsol": -13.3, "RPBE": -17.4}, {"member": "Co", "note": "Whether a distortion that the path forbids sets in earlier wasn't tested. In r²SCAN, in the pure host, the path becomes unstable at about 7.2% strain and 34.7 GPa, which is 65% of its highest stress of 53.2 in its own cell, by a soft phonon at q = (0, 0.333, 0). So the guest's cell may not reach its peak either. In PBEsol the cell's moment is under 0.5 μB with no load and under 0.5 at the highest stress, where r²SCAN starts with 0.7, so it may follow another magnetic state. In RPBE the cell's moment is under 0.5 μB with no load and 0.8 at the highest stress, where r²SCAN starts with 0.7, so it may follow another magnetic state.", "r2SCAN": -21.1, "RPBE": -11.4}, {"member": "Ni", "note": "Whether a distortion that the path forbids sets in earlier wasn't tested. In r²SCAN, in the pure host, the path becomes unstable at about 7.2% strain and 34.7 GPa, which is 65% of its highest stress of 53.2 in its own cell, by a soft phonon at q = (0, 0.333, 0). So the guest's cell may not reach its peak either. At the highest stress, r²SCAN has a state with moments of up to 0.25 μB that is 1.2 meV an atom lower. On the same structure its stress is about 36.3 GPa, against 37.3 without spin.", "r2SCAN": -17.9, "PBEsol": -16.5, "RPBE": -17.1}, {"member": "Cu", "note": "Whether a distortion that the path forbids sets in earlier wasn't tested. In r²SCAN, in the pure host, the path becomes unstable at about 7.2% strain and 34.7 GPa, which is 65% of its highest stress of 53.2 in its own cell, by a soft phonon at q = (0, 0.333, 0). So the guest's cell may not reach its peak either. At the highest stress, r²SCAN has a state with moments of up to 0.4 μB that is 5.5 meV an atom lower. On the same structure its stress is about 32.5 GPa, against 33.0 without spin.", "r2SCAN": -27.3, "PBEsol": -24.7, "RPBE": -25.9}, {"member": "Zn", "note": "Whether a distortion that the path forbids sets in earlier wasn't tested. In r²SCAN, in the pure host, the path becomes unstable at about 7.2% strain and 34.7 GPa, which is 65% of its highest stress of 53.2 in its own cell, by a soft phonon at q = (0, 0.333, 0). So the guest's cell may not reach its peak either. At the highest stress, r²SCAN has a state with moments of up to 0.4 μB that is 6.9 meV an atom lower. On the same structure its stress is about 31.1 GPa, against 31.4 without spin.", "r2SCAN": -30.9, "PBEsol": -28.3, "RPBE": -29.6}, {"member": "Ga", "note": "Whether a distortion that the path forbids sets in earlier wasn't tested. In r²SCAN, in the pure host, the path becomes unstable at about 7.2% strain and 34.7 GPa, which is 65% of its highest stress of 53.2 in its own cell, by a soft phonon at q = (0, 0.333, 0). So the guest's cell may not reach its peak either. At the highest stress, r²SCAN has a state with moments of up to 0.41 μB that is 8.5 meV an atom lower. On the same structure its stress is about 31.1 GPa, against 31.9 without spin.", "r2SCAN": -29.8, "PBEsol": -27.6, "RPBE": -28.6}, {"member": "Ge", "note": "Whether a distortion that the path forbids sets in earlier wasn't tested. In r²SCAN, in the pure host, the path becomes unstable at about 7.2% strain and 34.7 GPa, which is 65% of its highest stress of 53.2 in its own cell, by a soft phonon at q = (0, 0.333, 0). So the guest's cell may not reach its peak either. At the highest stress, r²SCAN has a state with moments of up to 0.51 μB that is 6.2 meV an atom lower. On the same structure its stress is about 31.6 GPa, against 33.5 without spin.", "r2SCAN": -26.4, "PBEsol": -24.9, "RPBE": -25.7}, {"member": "As", "note": "Whether a distortion that the path forbids sets in earlier wasn't tested. In r²SCAN, in the pure host, the path becomes unstable at about 7.2% strain and 34.7 GPa, which is 65% of its highest stress of 53.2 in its own cell, by a soft phonon at q = (0, 0.333, 0). So the guest's cell may not reach its peak either. At the highest stress, r²SCAN has a state with moments of up to 0.69 μB that is 7.3 meV an atom lower. On the same structure its stress is about 31.3 GPa, against 33.8 without spin.", "r2SCAN": -25.6, "PBEsol": -24.3, "RPBE": -25.0}, {"member": "Se", "note": "Whether a distortion that the path forbids sets in earlier wasn't tested. In r²SCAN, in the pure host, the path becomes unstable at about 7.2% strain and 34.7 GPa, which is 65% of its highest stress of 53.2 in its own cell, by a soft phonon at q = (0, 0.333, 0). So the guest's cell may not reach its peak either. At the highest stress, r²SCAN has a state with moments of up to 0.38 μB that is 2.8 meV an atom lower. On the same structure its stress is about 27.2 GPa, against 28.5 without spin. The guest's cell distorts with no load, and only one of that distortion's orientations to the load was followed. The pure host kept the undistorted site's symmetry, so part of the change may be from a soft phonon that only the guest's cell could take up.", "r2SCAN": -37.4, "PBEsol": -33.6, "RPBE": -35.0}, {"member": "Y", "note": "Whether a distortion that the path forbids sets in earlier wasn't tested. In r²SCAN, in the pure host, the path becomes unstable at about 7.2% strain and 34.7 GPa, which is 65% of its highest stress of 53.2 in its own cell, by a soft phonon at q = (0, 0.333, 0). So the guest's cell may not reach its peak either. At the highest stress, r²SCAN has a state with moments of up to 0.44 μB that is 7.4 meV an atom lower. On the same structure its stress is about 27.8 GPa, against 28.4 without spin.", "r2SCAN": -37.6, "PBEsol": -34.6, "RPBE": -35.7}, {"member": "Zr", "note": "Whether a distortion that the path forbids sets in earlier wasn't tested. In r²SCAN, in the pure host, the path becomes unstable at about 7.2% strain and 34.7 GPa, which is 65% of its highest stress of 53.2 in its own cell, by a soft phonon at q = (0, 0.333, 0). So the guest's cell may not reach its peak either. At the highest stress, r²SCAN has a state with moments of up to 0.4 μB that is 4.5 meV an atom lower. On the same structure its stress is about 30.4 GPa, against 33.0 without spin.", "r2SCAN": -27.3, "PBEsol": -25.2, "RPBE": -25.8}, {"member": "Nb", "note": "Whether a distortion that the path forbids sets in earlier wasn't tested. In r²SCAN, in the pure host, the path becomes unstable at about 7.2% strain and 34.7 GPa, which is 65% of its highest stress of 53.2 in its own cell, by a soft phonon at q = (0, 0.333, 0). So the guest's cell may not reach its peak either.", "r2SCAN": -13.3, "PBEsol": -13.0, "RPBE": -12.0}, {"member": "Mo", "note": "Whether a distortion that the path forbids sets in earlier wasn't tested. In r²SCAN, in the pure host, the path becomes unstable at about 7.2% strain and 34.7 GPa, which is 65% of its highest stress of 53.2 in its own cell, by a soft phonon at q = (0, 0.333, 0). So the guest's cell may not reach its peak either."}, {"member": "Rh", "note": "Whether a distortion that the path forbids sets in earlier wasn't tested. In r²SCAN, in the pure host, the path becomes unstable at about 7.2% strain and 34.7 GPa, which is 65% of its highest stress of 53.2 in its own cell, by a soft phonon at q = (0, 0.333, 0). So the guest's cell may not reach its peak either.", "r2SCAN": -10.4}, {"member": "Pd", "note": "Whether a distortion that the path forbids sets in earlier wasn't tested. In r²SCAN, in the pure host, the path becomes unstable at about 7.2% strain and 34.7 GPa, which is 65% of its highest stress of 53.2 in its own cell, by a soft phonon at q = (0, 0.333, 0). So the guest's cell may not reach its peak either. At the highest stress, r²SCAN has a state with moments of up to 0.36 μB that is 2.4 meV an atom lower. On the same structure its stress is about 34.5 GPa, against 35.7 without spin.", "r2SCAN": -21.5, "PBEsol": -18.6, "RPBE": -19.8}, {"member": "Ag", "note": "Whether a distortion that the path forbids sets in earlier wasn't tested. In r²SCAN, in the pure host, the path becomes unstable at about 7.2% strain and 34.7 GPa, which is 65% of its highest stress of 53.2 in its own cell, by a soft phonon at q = (0, 0.333, 0). So the guest's cell may not reach its peak either. At the highest stress, r²SCAN has a state with moments of up to 0.38 μB that is 2.5 meV an atom lower. On the same structure its stress is about 31.4 GPa, against 31.6 without spin.", "r2SCAN": -30.6, "PBEsol": -27.2, "RPBE": -28.9}, {"member": "Cd", "note": "Whether a distortion that the path forbids sets in earlier wasn't tested. In r²SCAN, in the pure host, the path becomes unstable at about 7.2% strain and 34.7 GPa, which is 65% of its highest stress of 53.2 in its own cell, by a soft phonon at q = (0, 0.333, 0). So the guest's cell may not reach its peak either. At the highest stress, r²SCAN has a state with moments of up to 0.58 μB that is 4.8 meV an atom lower. On the same structure its stress is about 29.4 GPa, against 30.0 without spin.", "r2SCAN": -34.1, "PBEsol": -30.9, "RPBE": -32.6}, {"member": "In", "note": "Whether a distortion that the path forbids sets in earlier wasn't tested. In r²SCAN, in the pure host, the path becomes unstable at about 7.2% strain and 34.7 GPa, which is 65% of its highest stress of 53.2 in its own cell, by a soft phonon at q = (0, 0.333, 0). So the guest's cell may not reach its peak either. At the highest stress, r²SCAN has a state with moments of up to 0.41 μB that is 7.2 meV an atom lower. On the same structure its stress is about 29.7 GPa, against 29.9 without spin.", "r2SCAN": -34.1, "PBEsol": -31.3, "RPBE": -32.8}, {"member": "Sn", "note": "Whether a distortion that the path forbids sets in earlier wasn't tested. In r²SCAN, in the pure host, the path becomes unstable at about 7.2% strain and 34.7 GPa, which is 65% of its highest stress of 53.2 in its own cell, by a soft phonon at q = (0, 0.333, 0). So the guest's cell may not reach its peak either. At the highest stress, r²SCAN has a state with moments of up to 0.36 μB that is 7.0 meV an atom lower. On the same structure its stress is about 30.3 GPa, against 31.4 without spin.", "r2SCAN": -31.0, "PBEsol": -28.8, "RPBE": -30.1}, {"member": "Sb", "note": "Whether a distortion that the path forbids sets in earlier wasn't tested. In r²SCAN, in the pure host, the path becomes unstable at about 7.2% strain and 34.7 GPa, which is 65% of its highest stress of 53.2 in its own cell, by a soft phonon at q = (0, 0.333, 0). So the guest's cell may not reach its peak either. At the highest stress, r²SCAN has a state with moments of up to 0.61 μB that is 5.0 meV an atom lower. On the same structure its stress is about 31.2 GPa, against 33.4 without spin.", "r2SCAN": -26.6, "PBEsol": -25.0, "RPBE": -25.6}, {"member": "Te", "note": "Whether a distortion that the path forbids sets in earlier wasn't tested. In r²SCAN, in the pure host, the path becomes unstable at about 7.2% strain and 34.7 GPa, which is 65% of its highest stress of 53.2 in its own cell, by a soft phonon at q = (0, 0.333, 0). So the guest's cell may not reach its peak either. At the highest stress, r²SCAN has a state with moments of up to 0.59 μB that is 4.7 meV an atom lower. On the same structure its stress is about 32.1 GPa, against 33.4 without spin.", "r2SCAN": -26.5, "PBEsol": -24.9, "RPBE": -25.7}, {"member": "Hf", "note": "Whether a distortion that the path forbids sets in earlier wasn't tested. In r²SCAN, in the pure host, the path becomes unstable at about 7.2% strain and 34.7 GPa, which is 65% of its highest stress of 53.2 in its own cell, by a soft phonon at q = (0, 0.333, 0). So the guest's cell may not reach its peak either. At the highest stress, r²SCAN has a state with moments of up to 0.46 μB that is 7.6 meV an atom lower. On the same structure its stress is about 31.6 GPa, against 34.1 without spin.", "r2SCAN": -24.9, "PBEsol": -23.0, "RPBE": -23.4}, {"member": "Ta", "note": "Whether a distortion that the path forbids sets in earlier wasn't tested. In r²SCAN, in the pure host, the path becomes unstable at about 7.2% strain and 34.7 GPa, which is 65% of its highest stress of 53.2 in its own cell, by a soft phonon at q = (0, 0.333, 0). So the guest's cell may not reach its peak either. At the highest stress, r²SCAN has a state with moments of up to 0.21 μB that is 0.3 meV an atom lower. On the same structure its stress is about 39.6 GPa, against 40.5 without spin.", "r2SCAN": -11.0, "PBEsol": -11.4, "RPBE": -10.1}, {"member": "W", "note": "Whether a distortion that the path forbids sets in earlier wasn't tested. In r²SCAN, in the pure host, the path becomes unstable at about 7.2% strain and 34.7 GPa, which is 65% of its highest stress of 53.2 in its own cell, by a soft phonon at q = (0, 0.333, 0). So the guest's cell may not reach its peak either.", "PBEsol": -0.6}, {"member": "Re", "note": "Whether a distortion that the path forbids sets in earlier wasn't tested. In r²SCAN, in the pure host, the path becomes unstable at about 7.2% strain and 34.7 GPa, which is 65% of its highest stress of 53.2 in its own cell, by a soft phonon at q = (0, 0.333, 0). So the guest's cell may not reach its peak either.", "r2SCAN": -0.5, "RPBE": 0.0}, {"member": "Os", "note": "Whether a distortion that the path forbids sets in earlier wasn't tested. In r²SCAN, in the pure host, the path becomes unstable at about 7.2% strain and 34.7 GPa, which is 65% of its highest stress of 53.2 in its own cell, by a soft phonon at q = (0, 0.333, 0). So the guest's cell may not reach its peak either."}, {"member": "Ir", "note": "Whether a distortion that the path forbids sets in earlier wasn't tested. In r²SCAN, in the pure host, the path becomes unstable at about 7.2% strain and 34.7 GPa, which is 65% of its highest stress of 53.2 in its own cell, by a soft phonon at q = (0, 0.333, 0). So the guest's cell may not reach its peak either."}, {"member": "Pt", "note": "Whether a distortion that the path forbids sets in earlier wasn't tested. In r²SCAN, in the pure host, the path becomes unstable at about 7.2% strain and 34.7 GPa, which is 65% of its highest stress of 53.2 in its own cell, by a soft phonon at q = (0, 0.333, 0). So the guest's cell may not reach its peak either.", "r2SCAN": -15.2, "PBEsol": -13.8, "RPBE": -13.7}, {"member": "Pb", "note": "Whether a distortion that the path forbids sets in earlier wasn't tested. In r²SCAN, in the pure host, the path becomes unstable at about 7.2% strain and 34.7 GPa, which is 65% of its highest stress of 53.2 in its own cell, by a soft phonon at q = (0, 0.333, 0). So the guest's cell may not reach its peak either. At the highest stress, r²SCAN has a state with moments of up to 0.66 μB that is 8.7 meV an atom lower. On the same structure its stress is about 28.1 GPa, against 28.3 without spin.", "r2SCAN": -37.8, "PBEsol": -34.1, "RPBE": -36.1}]}]}